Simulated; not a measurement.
{"formula": "Fr2MnVS4", "space_group": "C2/c", "property": "orbital make-up of the electronic states", "method": {"name": "r²SCAN+rVV10, with Löwdin's projections of the states", "program": "our DFT code", "known_error": "In our tests on 61 crystals, our DFT code and VASP agreed within 0.05 eV on a centre and 1 point on a share nine times in ten, but another choice of orbitals often changes a share by 10 to 60% of itself, and typically moves a centre by 0.1 eV, or by 0.3 for an early metal's d and 0.7 for a metal's p."}, "notes": ["Our DFT code projects the states on free atoms' orbitals, made orthogonal by Löwdin's method, and our own script averages over energy, so counts and shares are approximate.", "A shell's centre is the mean energy of the middle 80% of its filled states, over all its element's atoms, and its marks are the means around their 10% and 90% points. Its count includes its share of the bonds, so a formally empty shell has one too.", "Energies are from the valence-band top, and states are counted down to −12 eV, or −17 for V 3d and S 3p. A shell may have gaps between its marks, so its centre is a mean and needn't be a level. Weight in a distant band can pull a mark far out, and the centre too.", "The shares of the highest filled and the lowest empty state are means over any states that are degenerate with them. Those within 0.3 eV can differ, since a flatter band nearby can outweigh that state.", "The rest of the states lies in shells that aren't named, such as most elements' outer s, or in no orbital, as between the atoms. Most metals' empty p shells aren't projected on, so their neighbours' counts and shares take in part of that weight.", "The values leave out spin–orbit coupling.", "The remaining notes are on the crystal's structure and ground state.", "Nearly all the compounds of Fr from which the hull is built are copies of like elements' compounds, so a missing competing phase is likelier than usual.", "Without a U, the gap in r²SCAN+rVV10 of a compound with moments on an open d shell can be several times too narrow.", "r²SCAN+rVV10 can choose the wrong magnetic order, or give one to a crystal that really has none."], "caution": "The crystal's structure or ground state is in some doubt; see the notes after the results.", "values": {"filled_shells": {"Mn 3d": {"electrons_per_atom": 5.4, "centre_eV": -2.86, "lower_mark_eV": -4.3, "upper_mark_eV": -0.9}, "V 3d": {"electrons_per_atom": 3.8, "centre_eV": -2.85, "lower_mark_eV": null, "upper_mark_eV": -0.3}, "S 3p": {"electrons_per_atom": 4.9, "centre_eV": -3.05, "lower_mark_eV": -4.4, "upper_mark_eV": -1.4}}, "shares_within_0.3_eV_of_the_valence_band_top_percent": {"V 3d": 58, "S 3p": 22, "Mn 3d": 15, "the rest": 4}, "shares_within_0.3_eV_of_the_conduction_band_bottom_percent": {"V 3d": 52, "Mn 3d": 23, "S 3p": 14, "the rest": 10}, "shares_of_the_highest_filled_state_percent": {"V 3d": 60, "S 3p": 22, "Mn 3d": 15, "the rest": 3}, "shares_of_the_lowest_empty_state_percent": {"V 3d": 68, "S 3p": 14, "Mn 3d": 11, "the rest": 8}}, "structure": {"cell": {"a": 13.777, "b": 5.591, "c": 14.335, "beta": 117.6}, "sites": [["Fr", "8f", 0.1543, 0.2338, 0.076], ["Mn", "4e", 0, 0.005, 0.25], ["V", "4e", 0, 0.5044, 0.25], ["S", "8f", 0.0883, 0.2656, 0.6885], ["S", "8f", 0.1168, 0.2802, 0.3791]], "relaxed_in": "r²SCAN+rVV10", "starting_structure": "a guess, made by putting other elements into another crystal's structure, with its cell estimated from like compounds, by learned potentials and a fit to DFT's volumes"}, "ground_state": {"method": "r²SCAN+rVV10", "program": "our DFT code", "energy_above_hull_meV_per_atom": 14, "magnetic_order": "antiferromagnetic", "kind_of_order_is_decided_in_this_method": false}, "notes_on_the_results": {"notes": ["Part of V 3d lies far down, among the s bands, which pull its lower mark down to −6.1 eV, so that isn't given as a value.", "The remaining notes are on the crystal's structure and ground state.", "The crystal's relaxation began in space group Fddd with 16 atoms in the primitive cell, and didn't keep that symmetry.", "The pattern of the opposed spins is in doubt, since the order that was lowest in rougher runs seems to lack a change of structure by which the ground state gained."]}, "run_times": {"this_property": ["Our DFT code, r²SCAN+rVV10 single point with density of states (32 atoms, 36 k-points, 240-point k-mesh for the density of states, spin-polarised): 27 min on 16 vCPUs (Intel Xeon)."]}}